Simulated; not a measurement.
{"formula": "VMnGe", "space_group": "Pnma", "property": "plasma frequency and Fermi velocity", "method": {"name": "r²SCAN", "program": "The DFT code and BoltzTraP2 26.3.1", "known_error": "In our tests on 28 metals, its plasma frequencies missed the measured ones by 13% in the median and were mostly too high, most of all in the magnets Fe and FeSn, at 1.7 and 2.6 times the measured."}, "notes": ["BoltzTraP2 interpolated the bands from 1352 irreducible k-points. The sums over the Fermi surface are at 300 K, without spin–orbit coupling. The plasma frequency is Drude's, unscreened. All electrons are taken to have one mean free path λ, which isn't calculated. Correlations that make electrons heavier are left out.", "These are the figures of the magnetic order that is given, and can change much with that order.", "The remaining notes are on the crystal's structure and ground state.", "r²SCAN can give a metal moments that are too large, or that the real one lacks, and can choose the wrong order.", "r²SCAN's large moments on Mn made several metals' volumes over 5% too large in our tests."], "structure": {"cell": {"a": 6.187, "b": 3.597, "c": 7.684}, "sites": [["V", "4c", 0.054, 0.25, 0.1981], ["Mn", "4c", 0.1374, 0.25, 0.5689], ["Ge", "4c", 0.2291, 0.25, 0.8793]], "relaxed_in": "r²SCAN", "starting_structure": "a guess, made by putting other elements into another crystal's structure, and relaxing or resizing it with learned potentials"}, "values": {"plasma_frequency_eV": 1.61, "rms_fermi_velocity_1e5_m_per_s": 2.15, "resistivity_times_mean_free_path_1e-16_ohm_m2": 42.7, "lowest_plasma_frequency_eV": 1.49, "highest_plasma_frequency_eV": 1.68, "resistivity_times_mean_free_path_along_best_axis_1e-16_ohm_m2": 39.9, "resistivity_times_mean_free_path_along_worst_axis_1e-16_ohm_m2": 49.6, "spin_polarisation_of_current_percent": -66}, "ground_state": {"method": "r²SCAN", "program": "dft", "energy_above_hull_meV_per_atom": 30, "magnetic_order": "ferrimagnetic"}, "notes_on_the_results": {"notes": ["The plasma frequency is 1.68 eV along c, 1.65 along a and 1.49 along b, with a root mean square of 1.61.", "The resistivity times λ is 39.9 × 10⁻¹⁶ Ω m² along c, 40.0 along a and 49.6 along b, with a harmonic mean of 42.7.", "The mean plasma frequency is 0.67 eV for the majority spin and 1.46 eV for the minority spin, which add in squares. In these sums the two spins have 0.04 and 0.26 states per eV and atom, with root-mean-square velocities of 2.35 and 2.12 × 10⁵ m/s. With one relaxation time, the current's spin polarisation is 66%, in favour of the minority spin."]}, "run_times": {"this_property": ["r²SCAN single point with band energies, 9 runs (12 atoms, 540 k-points, spin-polarised): from 29 s (bands at 90 k-points) to 46 s (bands at 450 k-points) on 16 vCPUs (AMD EPYC), summing to 5.7 min.", "BoltzTraP2, band interpolation and Boltzmann transport, 4 runs (12 atoms, 14 bands): from 4 s (90 irreducible k-points) to 11 s (1,352 irreducible k-points) on 4 vCPUs (Intel Xeon), summing to 25 s.", "Together these used 93 vCPU-minutes."]}}